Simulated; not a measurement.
{"formula": "Rh4BeSi2", "space_group": "P4/mmm", "property": "plasma frequency and Fermi velocity", "method": {"name": "r²SCAN", "program": "The DFT code and BoltzTraP2 26.3.1", "known_error": "In our tests on 28 metals, its plasma frequencies missed the measured ones by 13% in the median and were mostly too high, most of all in the magnets Fe and FeSn, at 1.7 and 2.6 times the measured."}, "notes": ["BoltzTraP2 interpolated the bands from 220 irreducible k-points. The sums over the Fermi surface are at 300 K, without spin–orbit coupling. The plasma frequency is Drude's, unscreened. All electrons are taken to have one mean free path λ, which isn't calculated. Correlations that make electrons heavier are left out."], "values": {"plasma_frequency_eV": 6.59, "rms_fermi_velocity_1e5_m_per_s": 8.58, "resistivity_times_mean_free_path_1e-16_ohm_m2": 10.2, "lowest_plasma_frequency_eV": 6.46, "highest_plasma_frequency_eV": 6.65, "resistivity_times_mean_free_path_along_best_axis_1e-16_ohm_m2": 10.0, "resistivity_times_mean_free_path_along_worst_axis_1e-16_ohm_m2": 10.7}, "structure": {"cell": {"a": 3.984, "c": 5.615}, "sites": [["Rh", "4i", 0, 0.5, 0.2499], ["Be", "1a", 0, 0, 0], ["Si", "1b", 0, 0, 0.5], ["Si", "1c", 0.5, 0.5, 0]], "relaxed_in": "r²SCAN", "starting_structure": "a guess, made by putting other elements into another crystal's structure, and relaxing or resizing it with learned potentials"}, "ground_state": {"method": "r²SCAN", "program": "dft", "energy_above_hull_meV_per_atom": 0, "magnetic_order": "none"}, "notes_on_the_results": {"notes": ["The plasma frequency is 6.65 eV in the ab plane and 6.46 along c, with a root mean square of 6.59. On their own k-mesh, these sums have 0.29 states per eV and atom at the Fermi level.", "The resistivity times λ is 10.0 × 10⁻¹⁶ Ω m² in the ab plane and 10.7 along c, with a harmonic mean of 10.2."]}, "run_times": {"this_property": ["r²SCAN single point with band energies, 3 runs (7 atoms, 490 k-points): from 11 s (bands at 90 k-points) to 24 s (bands at 320 k-points) on 4 vCPUs (Intel Xeon), summing to 47 s.", "BoltzTraP2, band interpolation and Boltzmann transport, 2 runs (7 atoms, 5 bands): 10 s (90 irreducible k-points) and 11 s (220 irreducible k-points) on 4 vCPUs (Intel Xeon).", "Together these used 4.5 vCPU-minutes."]}}